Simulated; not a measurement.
{"series": "Adsorption of the compounds MCl5 on 4H-SiC(0001), with one H on each top Si atom", "what_changes": "the central atom M", "about": "These values are gathered from the members' own records, and the series may have further members that aren't given here. A pair of members is compared in the methods that have both. The methods disagree on it if two put it in opposite orders, each by more than any stated margin, and it's otherwise too close to tell if one is within that margin. Signs are counted likewise. A percentage is null where the mean size is within the margin. Agreement between methods doesn't show that they're right.", "quantities": [{"quantity": "adsorption energy, in eV", "methods_and_checks": ["Plane-wave PAW DFT, with one adsorbate in a periodic slab's cell. A learned potential proposed the poses, r²SCAN+rVV10 relaxed the best, and the other functionals took its lowest structure, which they relaxed again on metals and left as it was elsewhere, so another form may be lower in them. Each value is for the lowest structure found in which the adsorbate stays whole, counted from the clean slab and the free adsorbate, and is negative for binding. A member that reacted in every start, or in effect in its lowest structure, is missing. Reactions weren't searched for and no barrier was calculated, so a member with no remark on a lower product may be only metastable too. Members can also differ in their cell, as each one's coverage shows, and unlike surfaces in their slab's thickness and in how fully they're ended."], "members": [{"member": "MoCl5", "note": "1.0 per nm²; no bond to the surface; its class is unchecked against measurements; its own record has a doubt", "r²SCAN+rVV10": -0.37, "rev-vdW-DF2": -0.35, "RPBE-D3": -0.42, "HSE06-D3": -0.57}, {"member": "TaCl5", "note": "1.0 per nm²; no bond to the surface; its class is unchecked against measurements", "r²SCAN+rVV10": -0.34, "rev-vdW-DF2": -0.32, "RPBE-D3": -0.39, "HSE06-D3": -0.55, "ωB97M-V": -0.44}, {"member": "WCl5", "note": "1.0 per nm²; no bond to the surface; its class is unchecked against measurements", "r²SCAN+rVV10": -0.36, "rev-vdW-DF2": -0.34, "RPBE-D3": -0.41, "HSE06-D3": -0.57, "ωB97M-V": -0.44}], "agreement": {"margin": 0.05, "all methods": {"on_each_member's_sign": {"agree": 3, "disagree": 0}, "on_each_pair's_order": {"agree": 0, "disagree": 0, "too_close_to_tell": 3}}, "rev-vdW-DF2 against r²SCAN+rVV10": {"on_each_member's_sign": {"agree": 3, "disagree": 0}, "on_each_pair's_order": {"agree": 0, "disagree": 0, "too_close_to_tell": 3}, "mean_difference": 0.02, "mean_absolute_difference_as_percent_of_the_mean_size": 5.6, "mean_absolute_difference_in_changes_between_members_as_percent_of_their_mean_size": null}, "RPBE-D3 against r²SCAN+rVV10": {"on_each_member's_sign": {"agree": 3, "disagree": 0}, "on_each_pair's_order": {"agree": 0, "disagree": 0, "too_close_to_tell": 3}, "mean_difference": -0.05, "mean_absolute_difference_as_percent_of_the_mean_size": 14.0, "mean_absolute_difference_in_changes_between_members_as_percent_of_their_mean_size": null}, "HSE06-D3 against r²SCAN+rVV10": {"on_each_member's_sign": {"agree": 3, "disagree": 0}, "on_each_pair's_order": {"agree": 0, "disagree": 0, "too_close_to_tell": 3}, "mean_difference": -0.207, "mean_absolute_difference_as_percent_of_the_mean_size": 57.9, "mean_absolute_difference_in_changes_between_members_as_percent_of_their_mean_size": null}, "ωB97M-V against r²SCAN+rVV10": {"on_each_member's_sign": {"agree": 2, "disagree": 0}, "on_each_pair's_order": {"agree": 0, "disagree": 0, "too_close_to_tell": 1}, "mean_difference": -0.09, "mean_absolute_difference_as_percent_of_the_mean_size": 25.7, "mean_absolute_difference_in_changes_between_members_as_percent_of_their_mean_size": null}}}]}